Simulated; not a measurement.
{"material": "P2₁/c La₂SiO₅(100) on I4/mcm Ba₃SiO₅(001)", "family": "junctions of semiconductors and insulators", "design": {"substrate": "Ba3SiO5", "film": "La2SiO5", "fit": 1}, "method": "One abrupt interface between two stoichiometric slabs in vacuum, at 0 K, with the film strained to the substrate. Indices are on the axes of each space group's standard setting. Each crystal was relaxed beforehand in r²SCAN+rVV10 in VASP. The learned potential PET-MAD ranked its faces and endings, and with D3 chose the arrangement, and but for magnetic metals and some other magnets set the film's thinning and inner displacements and each slab's far face, which DFT holds as they are. r²SCAN+rVV10 in our DFT code (PAW, 480 eV, dipole correction) relaxed up to 6 Å on each side of the interface, and the same atoms of each slab alone, for up to three pairs of endings. The values are those of the pair with the highest work of separation less the cost of its two cuts, which is the potential's less what the bare slabs gain in DFT. Band edges are those of the unstrained bulk crystals in HSE06, plus any spin–orbit shift from r²SCAN in VASP, lined up by the atoms' potentials in each slab's middle, and followed to the interface along any field there.", "check_against_measurements": {"summary": "The valence offsets were compared with published measurements on 103 pairs, whatever face was measured, and the conduction offsets on 40, many of them derived from measured gaps. They were 0.91 and 0.93 eV off (root mean square). Half of the valence offsets were within 0.38 eV, but 19 missed by over 1 eV, and the worst by 3.9 eV. Sorted afterwards, those with a face that is said to be made neutral by a partly filled plane, or with a warning of a field, did no better than predicting no change, and those with a gap of over 6 eV were about 1.2 eV off. The work and the dipole are unchecked. About a fifth of the library was added after this comparison: most of its magnets, ordered alloys and semimetals, every crystal of over 24 atoms, and those with Pr, Nd or a noble gas.", "properties": {"valence offset": {"bar": "missed, with a mean error in a change of 0.92 eV, against a bar of 0.35 and 1.76 for predicting no change", "least_change_taken_as_resolved": "0.95 eV"}, "conduction offset": {"bar": "missed, with a mean error in a change of 0.70 eV, against a bar of 0.35 and 1.42 for predicting no change", "least_change_taken_as_resolved": "0.95 eV"}}}, "known_limit": "Our DFT code often warns that a k-mesh, which is shifted off Γ, lacks the crystal's symmetry. For 107 bulk crystals with that warning, the HSE06 gaps were within 0.1 eV of VASP's. Its effect on the slabs is untested.", "warnings": ["Only those faces of La₂SiO₅ that have small cells were tried, so it may have one of lower energy.", "Nothing tests how far the two crystals would react in time, or whether this interface could be grown. Other faces, endings or oxygen contents can give very different values."], "caution": "Some of these results are doubtful; see the notes after them.", "substrate": {"formula": "Ba3SiO5", "space_group": "I4/mcm", "lattice_lengths_A": [7.252, 7.252, 11.241], "face": "(001)", "cells_in_the_ending": 1, "outer_planes_before_relaxing": "Ba₂O, O₄ at 1.8 Å, Ba₂Si₂ at 2.8 Å (the cut goes through a plane of Ba₄O₂, and leaves it partly filled, with Ba₂O)", "on_the_relaxed_bare_face": "each element's outermost atom lies at a depth of 0.0 Å for O, 0.1 Å for Ba and 2.6 Å for Si", "hse06_gap_eV": 4.94, "r2scan_rvv10_gap_without_spin_orbit_coupling_eV": 3.93, "spin_orbit_coupling_included": true, "bare_ionisation_energy_eV": 2.91, "bare_electron_affinity_eV": -2.03}, "film": {"formula": "La2SiO5", "space_group": "P2_1/c", "lattice_lengths_A": [9.279, 7.502, 7.012], "face": "(100)", "cells_in_the_ending": 1, "outer_planes_before_relaxing": "La₂O₂, O₂ at 0.4 Å, Si₂O₂ at 1.0 Å, O₄ at 2.6 Å", "on_the_relaxed_bare_face": "each element's outermost atom lies at a depth of 0.0 Å for O, 0.1 Å for La and 0.7 Å for Si", "note": "The lattice lengths are the unstrained crystal's, and the bare levels the strained film's.", "hse06_gap_eV": 6.24, "r2scan_rvv10_gap_without_spin_orbit_coupling_eV": 5.07, "spin_orbit_coupling_included": true, "bare_ionisation_energy_eV": 6.12, "bare_electron_affinity_eV": -0.12}, "fit": "1 cell of La₂SiO₅(100) on 1 of Ba₃SiO₅(001), with [001] along [100], in 52.6 Å² and 168 atoms; the film is strained by +3.4% and −3.3% in the plane and +0.2% along its normal", "values": {"valence_offset_eV": -1.92, "conduction_offset_eV": -0.62, "work_of_separation_J_per_m2": 1.3, "shortest_distance_across_A": 2.19, "interface_dipole_eV": 1.29, "alignment": "staggered (type II), with the lower conduction edge in La₂SiO₅ and the higher valence edge in Ba₃SiO₅"}, "standard_errors": {}, "definitions": {"valence_offset_eV": "The film's valence edge less the substrate's.", "conduction_offset_eV": "The film's conduction edge less the substrate's.", "work_of_separation_J_per_m2": "The energy to part the interface into two relaxed slabs, with the film still strained.", "shortest_distance_across_A": "The shortest distance between an atom of the substrate and one of the film.", "interface_dipole_eV": "How far joining raises the film's levels against the substrate's, from where a common vacuum level puts them."}, "search": ["the learned potential PET-MAD, with D3's dispersion, relaxed 32 placings, and has a work of separation of 1.29 J/m² for this one", "Ba₃SiO₅ ends, before relaxing and in one cell of its face, in Ba₂O, O₄ at 1.8 Å, Ba₂Si₂ at 2.8 Å (the cut goes through a plane of Ba₄O₂, and leaves it partly filled, with Ba₂O)", "La₂SiO₅ ends, before relaxing and in one cell of its face, in La₂O₂, O₂ at 0.4 Å, Si₂O₂ at 1.0 Å, O₄ at 2.6 Å"], "other_endings": [], "bonding": "shortest distance across 2.19 Å (La–O, the film's atom first); contacts within 1.17 times their covalent radii and 0.7 Å of both atoms' shortest: La–O 1.9 per nm² at 2.19 Å, O–Ba 9.5 per nm² at 2.77–2.97 Å, Si–Ba 3.8 per nm² at 3.22–3.33 Å", "structure": {"cell_A": [[7.252, 0.0, 0.0], [0.0, 7.252, 0.0], [0.0, 0.0, 64.0]], "symbols": "Ba Ba O O O O O Ba Ba Si Si O O O O Ba Ba Ba Ba O O O O O O Ba Ba Si Si O O O O Ba Ba Ba Ba O O O O O O Ba Ba Si Si O O O O Ba Ba Ba Ba O O O O O O Ba Ba Si Si O O O O Ba Ba O O O La La O O Si Si O O O O O O La La La La O O O O O O Si Si O O La La O O O O La La O O Si Si O O O O O O La La La La O O O O O O Si Si O O La La O O O O La La O O Si Si O O O O O O La La La La O O O O O O Si Si O O La La O O", "substrate_atoms": 72, "positions_from_the_learned_potential_A": [[6.09, 1.93, 7.71], [1.16, 5.32, 7.7], [7.24, 7.24, 7.64], [4.51, 1.06, 9.41], [6.27, 4.45, 9.3], [2.74, 6.19, 9.4], [0.99, 2.77, 9.32], [0.0, 0.0, 10.43], [3.63, 3.63, 10.38], [0.0, 3.62, 10.31], [3.63, 7.25, 10.28], [6.38, 2.66, 11.32], [4.6, 6.38, 11.31], [0.88, 4.6, 11.3], [2.65, 0.86, 11.32], [2.31, 5.93, 13.12], [4.94, 1.32, 13.12], [1.32, 2.31, 13.12], [5.93, 4.94, 13.12], [3.63, 3.63, 13.12], [0.0, 0.0, 13.12], [0.93, 4.55, 14.94], [2.7, 0.93, 14.94], [6.32, 2.7, 14.94], [4.55, 6.32, 14.94], [3.63, 3.63, 15.93], [0.0, 0.0, 15.93], [3.63, 0.0, 15.93], [0.0, 3.63, 15.93], [2.7, 6.32, 16.91], [0.93, 2.7, 16.91], [4.55, 0.93, 16.91], [6.32, 4.55, 16.91], [5.93, 2.31, 18.74], [1.32, 4.94, 18.74], [4.94, 5.93, 18.74], [2.31, 1.32, 18.74], [0.0, 0.0, 18.74], [3.63, 3.63, 18.74], [4.55, 0.93, 20.56], [6.32, 4.55, 20.56], [2.7, 6.32, 20.56], [0.93, 2.7, 20.56], [0.0, 0.0, 21.55], [3.63, 3.63, 21.55], [0.0, 3.63, 21.55], [3.63, 0.0, 21.55], [6.32, 2.7, 22.53], [4.55, 6.32, 22.53], [0.93, 4.55, 22.53], [2.7, 0.93, 22.53], [2.33, 5.9, 24.35], [4.94, 1.34, 24.35], [1.32, 2.33, 24.37], [5.93, 4.92, 24.39], [3.63, 3.6, 24.3], [7.23, 0.01, 24.46], [1.01, 4.51, 26.16], [2.76, 0.89, 26.02], [6.22, 2.89, 26.26], [4.48, 6.15, 26.3], [3.64, 3.51, 27.16], [0.04, 7.24, 27.06], [3.57, 7.24, 27.13], [0.08, 3.66, 27.24], [2.53, 6.5, 28.15], [0.99, 2.52, 27.99], [4.53, 0.91, 28.07], [6.64, 4.72, 28.28], [4.86, 5.87, 29.6], [2.3, 1.39, 29.81], [3.79, 3.59, 30.04], [0.97, 4.18, 56.36], [4.6, 3.83, 56.34], [0.88, 6.52, 56.31], [4.52, 1.49, 56.3], [3.27, 6.3, 56.25], [6.91, 1.71, 56.29], [0.79, 2.73, 55.7], [4.43, 5.29, 55.69], [5.76, 6.28, 55.68], [2.14, 1.75, 55.68], [0.57, 3.01, 54.06], [4.22, 5.01, 54.04], [0.92, 6.66, 54.06], [4.57, 1.35, 54.06], [5.82, 6.73, 53.19], [2.18, 1.28, 53.21], [1.89, 4.84, 52.9], [5.51, 3.16, 52.88], [6.84, 4.94, 52.0], [3.2, 3.07, 52.02], [7.09, 1.21, 51.98], [3.42, 6.81, 52.0], [2.04, 5.3, 50.44], [5.61, 2.64, 50.43], [6.9, 1.61, 50.41], [3.25, 6.42, 50.43], [4.56, 5.61, 49.87], [0.87, 2.53, 49.83], [7.01, 4.78, 49.61], [3.36, 3.26, 49.61], [6.74, 0.33, 49.45], [2.96, 0.43, 49.48], [5.19, 4.08, 47.82], [1.72, 3.97, 47.79], [4.93, 6.88, 47.66], [1.32, 1.14, 47.65], [0.13, 6.04, 47.4], [3.81, 1.88, 47.44], [5.04, 2.8, 46.86], [1.44, 5.23, 46.84], [2.64, 6.36, 46.82], [6.32, 1.77, 46.84], [4.82, 3.16, 45.27], [1.26, 4.86, 45.25], [5.09, 6.73, 45.26], [1.47, 1.29, 45.24], [2.79, 6.74, 44.36], [6.41, 1.3, 44.38], [6.08, 4.92, 44.1], [2.46, 3.1, 44.08], [3.78, 4.93, 43.2], [0.15, 3.11, 43.22], [4.05, 1.24, 43.18], [0.36, 6.8, 43.21], [6.23, 5.3, 41.64], [2.55, 2.64, 41.62], [3.84, 1.61, 41.6], [0.18, 6.42, 41.62], [1.49, 5.61, 41.06], [5.06, 2.53, 41.02], [3.94, 4.78, 40.8], [0.3, 3.26, 40.81], [3.68, 0.33, 40.64], [7.15, 0.43, 40.67], [2.13, 4.08, 39.01], [5.91, 3.97, 38.98], [1.86, 6.88, 38.85], [5.51, 1.14, 38.84], [4.32, 6.04, 38.59], [0.75, 1.88, 38.63], [1.97, 2.8, 38.05], [5.62, 5.23, 38.03], [6.83, 6.36, 38.02], [3.26, 1.77, 38.03], [1.77, 3.18, 36.47], [5.46, 4.86, 36.45], [2.04, 6.71, 36.46], [5.68, 1.3, 36.44], [6.99, 6.76, 35.58], [3.36, 1.27, 35.59], [3.07, 4.92, 35.27], [6.65, 3.09, 35.25], [0.73, 4.95, 34.34], [4.33, 3.08, 34.51], [0.98, 1.26, 34.39], [4.67, 6.78, 34.33], [3.15, 5.36, 32.8], [6.77, 2.64, 32.75], [0.81, 1.6, 32.77], [4.46, 6.38, 32.74], [5.67, 5.38, 32.2], [2.0, 2.61, 32.27], [0.85, 4.97, 32.12], [4.43, 2.99, 32.05], [0.74, 0.23, 31.91], [4.24, 0.4, 31.78]], "relaxed_positions_A": [[6.09, 1.93, 7.71], [1.16, 5.32, 7.7], [7.24, 7.24, 7.64], [4.51, 1.06, 9.41], [6.27, 4.45, 9.3], [2.74, 6.19, 9.4], [0.99, 2.77, 9.32], [0.0, 0.0, 10.43], [3.63, 3.63, 10.38], [0.0, 3.62, 10.31], [3.63, 7.25, 10.28], [6.38, 2.66, 11.32], [4.6, 6.38, 11.31], [0.88, 4.6, 11.3], [2.65, 0.86, 11.32], [2.31, 5.93, 13.12], [4.94, 1.32, 13.12], [1.32, 2.31, 13.12], [5.93, 4.94, 13.12], [3.63, 3.63, 13.12], [0.0, 0.0, 13.12], [0.93, 4.55, 14.94], [2.7, 0.93, 14.94], [6.32, 2.7, 14.94], [4.55, 6.32, 14.94], [3.63, 3.63, 15.93], [0.0, 0.0, 15.93], [3.63, 0.0, 15.93], [0.0, 3.63, 15.93], [2.7, 6.32, 16.91], [0.93, 2.7, 16.91], [4.55, 0.93, 16.91], [6.32, 4.55, 16.91], [5.93, 2.31, 18.74], [1.32, 4.94, 18.74], [4.94, 5.93, 18.74], [2.31, 1.32, 18.74], [0.0, 0.0, 18.74], [3.63, 3.63, 18.74], [4.55, 0.93, 20.56], [6.32, 4.55, 20.56], [2.7, 6.32, 20.56], [0.93, 2.7, 20.56], [0.0, 0.0, 21.55], [3.63, 3.63, 21.55], [0.0, 3.63, 21.55], [3.63, 0.0, 21.55], [6.32, 2.7, 22.53], [4.55, 6.32, 22.53], [0.93, 4.55, 22.53], [2.7, 0.93, 22.53], [2.33, 5.9, 24.34], [4.94, 1.33, 24.36], [1.31, 2.34, 24.37], [5.93, 4.92, 24.39], [3.64, 3.6, 24.32], [7.23, 0.01, 24.46], [1.0, 4.51, 26.14], [2.74, 0.89, 26.04], [6.25, 2.85, 26.24], [4.46, 6.16, 26.28], [3.65, 3.52, 27.16], [0.03, 7.26, 27.04], [3.56, 7.24, 27.13], [0.07, 3.66, 27.22], [2.54, 6.5, 28.17], [0.99, 2.55, 28.0], [4.53, 0.91, 28.06], [6.57, 4.73, 28.21], [4.87, 5.87, 29.6], [2.29, 1.39, 29.8], [3.8, 3.59, 30.05], [0.97, 4.18, 56.38], [4.6, 3.82, 56.36], [0.88, 6.52, 56.33], [4.52, 1.48, 56.32], [3.27, 6.3, 56.28], [6.91, 1.7, 56.31], [0.8, 2.72, 55.73], [4.43, 5.28, 55.71], [5.76, 6.28, 55.7], [2.14, 1.74, 55.7], [0.57, 3.0, 54.08], [4.22, 5.0, 54.07], [0.92, 6.65, 54.08], [4.57, 1.35, 54.08], [5.82, 6.73, 53.21], [2.19, 1.28, 53.23], [1.89, 4.83, 52.92], [5.52, 3.16, 52.9], [6.84, 4.93, 52.02], [3.2, 3.07, 52.04], [7.1, 1.21, 52.0], [3.43, 6.81, 52.02], [2.04, 5.29, 50.47], [5.61, 2.63, 50.45], [6.9, 1.6, 50.43], [3.25, 6.42, 50.45], [4.56, 5.61, 49.89], [0.87, 2.53, 49.85], [7.01, 4.77, 49.63], [3.36, 3.26, 49.64], [6.75, 0.32, 49.47], [2.96, 0.43, 49.5], [5.19, 4.07, 47.84], [1.73, 3.96, 47.81], [4.93, 6.88, 47.68], [1.32, 1.13, 47.67], [0.13, 6.04, 47.42], [3.81, 1.87, 47.46], [5.04, 2.79, 46.88], [1.44, 5.23, 46.86], [2.64, 6.36, 46.85], [6.33, 1.76, 46.86], [4.82, 3.16, 45.3], [1.26, 4.86, 45.27], [5.1, 6.73, 45.28], [1.47, 1.29, 45.26], [2.79, 6.73, 44.38], [6.41, 1.3, 44.4], [6.08, 4.91, 44.12], [2.46, 3.1, 44.1], [3.78, 4.92, 43.22], [0.15, 3.1, 43.24], [4.05, 1.24, 43.21], [0.36, 6.79, 43.23], [6.23, 5.29, 41.66], [2.55, 2.63, 41.64], [3.84, 1.6, 41.62], [0.19, 6.42, 41.64], [1.49, 5.61, 41.08], [5.06, 2.53, 41.05], [3.94, 4.77, 40.82], [0.3, 3.26, 40.83], [3.68, 0.32, 40.66], [7.15, 0.43, 40.69], [2.13, 4.07, 39.04], [5.91, 3.96, 39.0], [1.87, 6.88, 38.88], [5.51, 1.13, 38.87], [4.32, 6.04, 38.62], [0.75, 1.87, 38.65], [1.97, 2.79, 38.08], [5.63, 5.23, 38.05], [6.83, 6.36, 38.04], [3.26, 1.76, 38.05], [1.78, 3.18, 36.49], [5.45, 4.86, 36.46], [2.04, 6.7, 36.48], [5.68, 1.31, 36.46], [6.99, 6.76, 35.6], [3.36, 1.28, 35.61], [3.08, 4.92, 35.28], [6.66, 3.09, 35.25], [0.74, 4.96, 34.38], [4.34, 3.08, 34.52], [1.0, 1.25, 34.39], [4.68, 6.79, 34.35], [3.16, 5.36, 32.81], [6.77, 2.61, 32.77], [0.83, 1.59, 32.78], [4.47, 6.38, 32.76], [5.67, 5.39, 32.21], [2.0, 2.61, 32.27], [0.86, 4.99, 32.14], [4.43, 2.98, 32.05], [0.76, 0.23, 31.91], [4.25, 0.41, 31.8]], "largest_force_eV_per_A": 0.077}, "notes_on_the_results": {"warnings": ["Alone, the slab of Ba₃SiO₅ has states deep in its gap, as a face that isn't fully reconstructed does. Its bare levels, the dipole and the work may therefore be far from a real surface's, and so may the line-up where the crystals hardly bond."]}, "run_times": ["structure search with the learned potential PET-MAD and D3 (168 atoms): 473 s on 16 vCPUs (AMD EPYC).", "r²SCAN+rVV10 potentials and edges of a bulk crystal in our DFT code, 2 runs (18 to 32 atoms): 9 to 19 s each on 16 vCPUs (AMD EPYC, Intel Xeon).", "HSE06 band edges of a bulk crystal in our DFT code (18 atoms): 22 s on 16 vCPUs (Intel Xeon).", "HSE06 band edges of a bulk crystal in our DFT code (32 atoms): 12 s on 60 vCPUs (AMD EPYC).", "r²SCAN+rVV10 relaxation of a slab in our DFT code, 3 runs (72 to 168 atoms): 49 to 132 s each on 16 vCPUs (AMD EPYC).", "r²SCAN+rVV10 single point of a slab in our DFT code, 3 runs (72 to 168 atoms): 49 to 268 s each on 16 vCPUs (AMD EPYC)."]}